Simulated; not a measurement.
{"property": "segregation of a dopant, solute or vacancy to a planar fault", "host": "SiC", "host_structure": "zinc-blende", "fault": "extrinsic stacking fault on (1 1 1)", "guest": "interstitial Li, at a charge of +1", "series": ["Interstitials at the extrinsic stacking fault on (1 1 1) in zinc-blende SiC"], "definition": "A segregation energy is that of the cell with the guest at a site, less that with it at the reference, 10.4 Å from the fault's middle. A negative one means that the fault binds the guest. The cell has a uniform background of opposite charge, and no free carriers. The record is for this charge alone, which needn't be the stable one. The fault is polar: in r²SCAN an electron's potential energy steps by +0.253 eV across it, as the height rises towards the cation face. So a positive guest lies 0.253 eV higher anywhere below the fault, until free carriers screen the step. Its energies are shifted to count from the crystal on the other side, with the repeated cell's own field taken out. Every method takes r²SCAN's step, so they agree more than they otherwise would.", "method": "r²SCAN, with plane waves and PAW, in a fixed periodic cell of 240 sites, in which the faults lie 25 Å apart and the guest 10.7 Å from its images. The learned potential PET-MAD, which knows no charge, relaxed 37 starts, in the empty spheres and bonds near the fault and far from it. r²SCAN relaxed every atom from 18 starts, among them the potential's lowest forms, shaken and without symmetry. The plane waves faded out smoothly about a cutoff of 390 eV, with Gaussian smearing of 0.01 eV, and energies are taken to zero width. The k-mesh was 2×2×1, shifted off Γ. The DFT code's search for lower electronic states ran on each final structure, and included magnetic ones. HSE06 and PBEsol repeated the main sites as single points on r²SCAN's structures, at 390 and 390 eV. The structures were scaled by 1.000 for PBEsol, which brings the pure host to that functional's own volume. There is no spin–orbit coupling, and no vibration or temperature. Neighbours are listed out to 2.30 Å, or to 1.22 times the nearest one's distance if that is more.", "known_errors": "No segregation energy has been checked against a measurement. Wider or longer cells moved ten guests' energies by 0.003 eV (3%) on average, and at most by 0.019. A search with about three times the starts, and harder shakes, changed one of 32 cases drawn at random by over 0.01 eV: an interstitial H, by 0.08. None of those guests had a lone pair.", "segregation_energy_on_the_lowest_site_found_near_the_fault's_middle_eV": {"r2SCAN": 0.121, "HSE06": 0.124, "PBEsol": 0.124}, "agreement": "The methods agree on the sign. They span 0.003, or 2% of their mean size.", "sites": [{"height_ang": 0.31, "segregation_energy_eV": {"r2SCAN": 0.121, "HSE06": 0.124, "PBEsol": 0.124}, "r2SCAN": {"neighbours_ang": "4 C at 1.889, 6 Si at 2.266", "bader_charge_e": 0.81, "gap_on_a_mesh_that_misses_the_band_edges_eV": 2.29}}, {"height_ang": -0.31, "segregation_energy_eV": {"r2SCAN": 1.543}, "r2SCAN": {"neighbours_ang": "4 Si at 2.038, 3 C at 2.158, 3 C at 2.164", "bader_charge_e": 0.81, "gap_on_a_mesh_that_misses_the_band_edges_eV": 2.27}}, {"height_ang": -2.35, "segregation_energy_eV": {"r2SCAN": 0.409}, "r2SCAN": {"neighbours_ang": "3 C at 1.941, 3 Si at 2.202, 3 Si at 2.337", "bader_charge_e": 0.83, "gap_on_a_mesh_that_misses_the_band_edges_eV": 2.18}}, {"height_ang": 2.69, "segregation_energy_eV": {"r2SCAN": 0.279}, "r2SCAN": {"neighbours_ang": "3 C at 1.940, 3 Si at 2.203, 3 Si at 2.337", "bader_charge_e": 0.83, "gap_on_a_mesh_that_misses_the_band_edges_eV": 2.3}}, {"height_ang": 4.72, "segregation_energy_eV": {"r2SCAN": 1.43}, "r2SCAN": {"neighbours_ang": "4 Si at 2.037, 6 C at 2.162", "bader_charge_e": 0.81, "gap_on_a_mesh_that_misses_the_band_edges_eV": 2.26}}, {"height_ang": -4.73, "segregation_energy_eV": {"r2SCAN": 0.243}, "r2SCAN": {"neighbours_ang": "4 C at 1.890, 6 Si at 2.265", "bader_charge_e": 0.81, "gap_on_a_mesh_that_misses_the_band_edges_eV": 2.07}}, {"height_ang": 10.38, "role": "the reference", "stands_at_eV": 0.0, "r2SCAN": {"neighbours_ang": "4 C at 1.890, 6 Si at 2.265", "bader_charge_e": 0.81, "gap_on_a_mesh_that_misses_the_band_edges_eV": 2.03}}, {"height_ang": -10.38, "segregation_energy_eV": {"r2SCAN": 1.684}, "r2SCAN": {"neighbours_ang": "4 Si at 2.037, 6 C at 2.163", "bader_charge_e": 0.81, "gap_on_a_mesh_that_misses_the_band_edges_eV": 1.95}}, {"height_ang": -12.27, "segregation_energy_eV": {"r2SCAN": 0.254}, "r2SCAN": {"neighbours_ang": "4 C at 1.890, 6 Si at 2.265", "bader_charge_e": 0.81, "gap_on_a_mesh_that_misses_the_band_edges_eV": 1.97}}], "clean_fault_r2SCAN": {"energy_mJ_per_m2": -1.5, "expansion_along_the_normal_ang": 0.015, "volume_for_each_site_ang3": 10.34}, "perfect_crystal_r2SCAN": {"space_group": "F-43m (216)", "unstrained_cell_to_which_the_indices_refer": {"a_ang": 4.356, "b_ang": 4.356, "c_ang": 4.356, "alpha": 90.0, "beta": 90.0, "gamma": 90.0}, "bulk_modulus_at_fixed_shape_and_sites_GPa": 227, "unstrained_gap_eV": 1.72}, "structures_r2SCAN": {"about": "The atoms are those nearest the guest, in Å from it, with z along the fault's normal.", "cell_ang": [[9.241, -5.336, 0.0], [0.0, 10.671, 0.0], [0.0, 0.0, 25.167]], "at_a_height_of_0.31_ang": ["Li 0.000 0.000 0.000", "C -1.543 0.891 0.627", "C 0.000 -1.782 0.627", "C 1.543 0.891 0.627", "C 0.000 0.000 -1.891", "Si -1.599 -0.923 1.313", "Si -1.599 0.923 -1.314", "Si 0.000 1.847 1.313", "Si 0.000 -1.846 -1.314", "Si 1.599 -0.923 1.313", "Si 1.599 0.923 -1.314"], "at_the_reference": ["Li 0.000 0.000 0.000", "C -1.543 -0.891 0.632", "C 0.000 1.781 0.632", "C 1.543 -0.891 0.632", "C 0.000 0.000 -1.891", "Si -1.599 -0.923 -1.309", "Si 0.000 1.847 -1.309", "Si 1.599 -0.923 -1.309", "Si -1.600 0.924 1.311", "Si 0.000 -1.847 1.311", "Si 1.600 0.923 1.311"]}, "run_times": ["r²SCAN relaxation of the perfect crystal, in the DFT code (2 atoms): 8 s on 8 vCPUs (AMD EPYC).", "r²SCAN relaxation of a fault, with single points of it and of the perfect crystal, in the DFT code, 2 runs (20 to 38 atoms): 52 to 78 s each on 16 vCPUs (AMD EPYC, Intel Xeon 6975P-C).", "a search of a guest's sites and forms on the learned potential PET-MAD (240 atoms): 349 s on 16 vCPUs (AMD EPYC).", "r²SCAN runs of the wide cell without a guest, in the DFT code, 2 runs (240 atoms): 27 to 117 s each on 16 vCPUs (AMD EPYC 9755, Intel Xeon).", "r²SCAN relaxation and single point of a guest at one site, in the DFT code, 18 runs (241 atoms): 128 to 607 s each on 16 vCPUs (AMD EPYC, Intel Xeon).", "HSE06 single points on r²SCAN's structures, in the DFT code (241 atoms): 29 s on one H100.", "PBEsol search for the perfect crystal's volume, in the DFT code (2 atoms): 3 s on 8 vCPUs (AMD EPYC).", "PBEsol single points on r²SCAN's structures, in the DFT code, 2 runs (241 atoms): 65 to 162 s each on 16 vCPUs (AMD EPYC, Intel Xeon)."]}